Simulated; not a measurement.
{"series": "Adsorption of compounds of Mo on AlN(0001), with NH₂ on three in four of the top Al atoms and NH₃ on the rest", "what_changes": "the ligands", "about": "These values are gathered from the members' own records, and the series may have further members that aren't given here. A pair of members is compared in the methods that have both. The methods disagree on it if two put it in opposite orders, each by more than any stated margin, and it's otherwise too close to tell if one is within that margin. Signs are counted likewise. A percentage is null where the mean size is within the margin. Agreement between methods doesn't show that they're right.", "quantities": [{"quantity": "adsorption energy, in eV", "methods_and_checks": ["Plane-wave PAW DFT, with one adsorbate in a periodic slab's cell. A learned potential proposed the poses, r²SCAN+rVV10 relaxed the best, and the other functionals took its lowest structure, which they relaxed again on metals and left as it was elsewhere, so another form may be lower in them. Each value is for the lowest structure found in which the adsorbate stays whole, counted from the clean slab and the free adsorbate, and is negative for binding. A member that reacted in every start, or in effect in its lowest structure, is missing. Reactions weren't searched for and no barrier was calculated, so a member with no remark on a lower product may be only metastable too. Members can also differ in their cell, as each one's coverage shows, and unlike surfaces in their slab's thickness and in how fully they're ended."], "members": [{"member": "MoO2Cl2", "note": "1.0 per nm²; Mo bonded to the surface's N at 1.77 Å, hydrogen-bonded, with 2 N–H bonds of the slab opened; its class is unchecked against measurements", "r²SCAN+rVV10": -0.87, "rev-vdW-DF2": -0.65, "RPBE-D3": -0.74, "HSE06-D3": -1.12, "ωB97M-V": -0.67}, {"member": "MoCl5", "note": "1.0 per nm²; Mo bonded to the surface's N at 1.83 Å, hydrogen-bonded, with 2 N–H bonds of the slab opened; the search also met a lower product of a reaction, at -1.63 eV in r²SCAN+rVV10; its class is unchecked against measurements", "r²SCAN+rVV10": -1.38, "rev-vdW-DF2": -1.12, "RPBE-D3": -1.38, "HSE06-D3": -1.76, "ωB97M-V": -1.56}, {"member": "MoF6", "note": "1.0 per nm²; Mo bonded to the surface's N at 1.79 Å, hydrogen-bonded, with 2 N–H bonds of the slab opened; its class is unchecked against measurements", "r²SCAN+rVV10": -1.55, "rev-vdW-DF2": -1.18, "RPBE-D3": -0.98, "HSE06-D3": -1.6, "ωB97M-V": -1.51}, {"member": "Mo(CO)6", "note": "1.0 per nm²; no bond to the surface; its class is unchecked against measurements", "r²SCAN+rVV10": -0.46, "rev-vdW-DF2": -0.35, "RPBE-D3": -0.46, "HSE06-D3": -0.48, "ωB97M-V": -0.51}], "agreement": {"margin": 0.05, "all methods": {"on_each_member's_sign": {"agree": 4, "disagree": 0}, "on_each_pair's_order": {"agree": 5, "disagree": 1}}, "rev-vdW-DF2 against r²SCAN+rVV10": {"on_each_member's_sign": {"agree": 4, "disagree": 0}, "on_each_pair's_order": {"agree": 6, "disagree": 0}, "mean_difference": 0.24, "mean_absolute_difference_as_percent_of_the_mean_size": 22.5, "mean_absolute_difference_in_changes_between_members_as_percent_of_their_mean_size": 21.7}, "RPBE-D3 against r²SCAN+rVV10": {"on_each_member's_sign": {"agree": 4, "disagree": 0}, "on_each_pair's_order": {"agree": 5, "disagree": 1}, "mean_difference": 0.175, "mean_absolute_difference_as_percent_of_the_mean_size": 16.4, "mean_absolute_difference_in_changes_between_members_as_percent_of_their_mean_size": 48.7}, "HSE06-D3 against r²SCAN+rVV10": {"on_each_member's_sign": {"agree": 4, "disagree": 0}, "on_each_pair's_order": {"agree": 5, "disagree": 1}, "mean_difference": -0.175, "mean_absolute_difference_as_percent_of_the_mean_size": 16.4, "mean_absolute_difference_in_changes_between_members_as_percent_of_their_mean_size": 33.9}, "ωB97M-V against r²SCAN+rVV10": {"on_each_member's_sign": {"agree": 4, "disagree": 0}, "on_each_pair's_order": {"agree": 5, "disagree": 0, "too_close_to_tell": 1}, "mean_difference": 0.0025, "mean_absolute_difference_as_percent_of_the_mean_size": 11.0, "mean_absolute_difference_in_changes_between_members_as_percent_of_their_mean_size": 32.5}}}]}